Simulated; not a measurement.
{"property": "nucleation of a metal on a surface: a small cluster, flat against heaped", "metal": "Cu", "atoms": 4, "substrate": "TiN(111), with a full layer of F in the places of the next N", "series": ["Cu clusters on TiN(111), with a full layer of F in the places of the next N, by the number of atoms", "Clusters of 4 atoms on TiN(111), with a full layer of F in the places of the next N, by the metal", "Clusters of 4 Cu atoms, by the substrate"], "slab": "The slab was cut from the bulk crystal, with 7 atomic layers, of which 4 are Ti. The lowest 3 are held at the bulk's places. A held layer of O covers its back. Its cell has 108 atoms. The full, ordered layer is an idealised ending.", "method": "Plane-wave PAW DFT, with a dipole correction, a 3×3 k-mesh and 0.15 eV of Gaussian smearing, from which the energies are extrapolated to none. r²SCAN+rVV10 (cutoff 570 eV) chose the structures. RPBE (510 eV) and PBEsol (510 eV) relaxed those again wherever they give a value, with no wider search. All are on r²SCAN+rVV10's lattice. In the DFT code each final energy had a search for lower electronic states with collinear spins, which doesn't try every magnetic order. There is no spin–orbit, zero-point or thermal term, and no vibrations were calculated. The free atom is in each method's lowest state, which needn't be the real atom's.", "search": "The learned potentials PET-MAD-S v1.6.0 and PET-OMat-S v1.0.0 (with D3) and a third one relaxed 450 random, grown and altered starts, and any that split or came within 4.3 Å of its periodic image was dropped. r²SCAN+rVV10 at 450 eV on a 2×2 k-mesh shifted off Γ began to relax 15 of their low structures, and went on with 6, of which 2 had the full settings. A potential also chose some of the relaxations' steps, but every structure here ends on DFT's own forces (at most 0.06 eV/Å, or 0.08 in the other relaxed methods).", "definitions": "A cluster is heaped if an atom sits on top of others, or stands over 1.2 Å above one and clearly further from the slab, so an upright one counts. Any other is called flat, and can be tilted, puckered or even three-dimensional. Either may be a saddle. One under which a bond of the slab has parted counts apart, as reacted. Reactions, alloying and defects weren't searched for. But for their difference, the energies are of the lower of flat and heaped, and a positive binding is a gain.", "known_errors": "This method missed our own marks against measurements. In r²SCAN+rVV10, dimers' binding on metals had a median error of 47% (0.09 eV; always guessing the measured median gives 34%), too strong in 6 of 14, with the right sign in 10 of 11 changes over 0.1 eV. Lone atoms' binding, nearly all on metals, had a median error of 26% (0.53 eV; always guessing the measured median gives 15%), too strong in 21 of 26, with the right sign in 48 of 62 changes over 0.1 eV. Whether the flat cluster of six is the lower gave the observed wetting in 50 of 59 pairs, and wrongly said 'wets' in 9 and 'does not wet' in 0, while guessing that metals alone are wetted gets 50. No nitride, silica or passivated face was among these. A search of twice the effort from another seed, on 25 random pairs of this sort, ended over 0.1 eV lower for 8 of 129 structures and as much higher for 1 (by at most 1.2 eV, or 11% of that one's binding against free atoms). It found 6 forms that the first hadn't, and missed 3. With a denser mesh (and a metal one layer thicker) or a wider sheet, the binding per atom of 12 clusters of four against free atoms moved by at most 0.09 eV (2%). Heaped less flat moved by at most 0.11 eV (10% of its mean size), but for one case whose new search missed the lowest heap, by 2.0 eV.", "doubts": ["Some of these results are doubtful; see the notes after them."], "energies_eV": {"binding per atom, against lone adatoms": {"r²SCAN+rVV10": 1.67, "RPBE": 1.41, "PBEsol": 1.7}, "binding of the last atom, against a lone adatom": {"r²SCAN+rVV10": 2.29, "RPBE": 2.05, "PBEsol": 2.44}, "energy per atom over the bulk metal": {"r²SCAN+rVV10": 2.25, "RPBE": 1.62, "PBEsol": 2.21}, "binding per atom, against free atoms": {"r²SCAN+rVV10": 1.88, "RPBE": 1.42, "PBEsol": 1.86}, "binding against two clusters, of 2 and 2 atoms": {"r²SCAN+rVV10": 1.95, "RPBE": 1.51, "PBEsol": 1.96}}, "agreement_on_the_sign": {"binding per atom, against lone adatoms": "all 3 methods agree"}, "forms_not_found": {"flat": "Of the flat structures that r²SCAN+rVV10 followed, 6 became heaped."}, "structures_in_r²SCAN+rVV10": {"surface_cell_ang": [[10.35, 0.0], [-5.17, 8.96]], "heaped": {"shape": "planar", "raised_atoms": 1, "distances_between_neighbours_ang": [2.23, 2.31, 2.32, 2.34, 2.35], "each_atom's_nearest_in_the_slab_ang": ["F 2.04", "F 4.26", "F 3.47", "F 3.07"], "heights_over_the_clean_slab's_highest_atom_but_H_ang": [1.97, 4.06, 3.15, 2.91], "largest_move_of_a_slab_atom_but_H_ang": 0.07, "bader_charge_e": 0.18, "atoms'_Hirshfeld_moments_muB": [0.0, 0.0, 0.0, 0.0], "moment_of_the_cell_muB": 0.0, "work_function_eV": 4.34, "binding_within_the_cluster_lifted_off_and_frozen_eV": 6.78, "binding_of_that_frozen_cluster_to_the_slab_eV": 0.76, "distance_to_its_periodic_image_ang": 6.8, "atoms_from_its_middle_ang": ["Cu 0.29 -0.28 -1.05", "Cu -0.26 0.25 1.04", "Cu 1.62 1.24 0.13", "Cu -1.65 -1.20 -0.11"], "nearest_slab_atoms_ang": ["F 0.59 -0.70 -3.03", "F -2.01 -2.22 -2.99", "F -2.00 0.82 -3.00", "F 0.56 2.30 -3.00"]}}, "lone_adatom": {"binding_against_the_free_atom_eV": {"r²SCAN+rVV10": 0.21, "RPBE": 0.01, "PBEsol": 0.16}, "in_r²SCAN+rVV10": {"each_atom's_nearest_in_the_slab_ang": ["F 2.33"], "heights_over_the_clean_slab's_highest_atom_but_H_ang": [2.16], "largest_move_of_a_slab_atom_but_H_ang": 0.04, "bader_charge_e": 0.1, "atoms'_Hirshfeld_moments_muB": [0.8], "moment_of_the_cell_muB": 1.0, "work_function_eV": 4.58}, "note": "It was searched both with and without a starting spin. PBEsol took the other search's structure, which is lower there."}, "free_atom's_unpaired_electrons": {"r²SCAN+rVV10": 1.0, "RPBE": 1.0, "PBEsol": 1.0}, "bulk_metal_cohesive_energy_eV": {"r²SCAN+rVV10": 4.14, "RPBE": 3.04, "PBEsol": 4.08}, "clean_slab_in_r²SCAN+rVV10": {"work_function_eV": 4.28}, "other_runs": "Those of the lone adatom, the clean slab and the other references are in this pair's record of two atoms, and each smaller cluster's in its own.", "notes_on_the_results": {"doubts": ["The lone adatom is only metastable. A separate search found one that stretches or opens a bond of the surface, and is more strongly bound by 0.30 eV in r²SCAN+rVV10 (58% of its binding)."]}, "run_times": ["relaxations with a learned potential, and not DFT, 4 runs (112 atoms): 1 to 28 s each on one shared H100.", "search for a cluster's structures on the learned potential PET-MAD-S v1.6.0 (112 atoms): 1,248 s on 8 vCPUs (AMD EPYC).", "search for a cluster's structures on the learned potential PET-OMat-S v1.0.0 (112 atoms): 370 s on 8 vCPUs (Intel Xeon).", "r²SCAN+rVV10 points of a first look at a cluster (first steps chosen on PET-MAD-S v1.6.0, corrected to them), in the DFT code, 4 runs (112 atoms): 117 to 208 s each on 8 vCPUs (AMD EPYC, Intel Xeon).", "r²SCAN+rVV10 points of a first look at a cluster (first steps chosen on PET-OMat-S v1.0.0, corrected to them), in the DFT code, 9 runs (112 atoms): 86 to 292 s each on 8 vCPUs (AMD EPYC, Intel Xeon).", "r²SCAN+rVV10 points of a first look at a cluster, in the DFT code, 2 runs (112 atoms): 83 to 96 s each on 8 vCPUs (AMD EPYC).", "r²SCAN+rVV10 points that relax a cluster (first steps chosen on PET-MAD-S v1.6.0, corrected to them), in the DFT code, 2 runs (112 atoms): 147 to 275 s each on 8 vCPUs (AMD EPYC).", "r²SCAN+rVV10 points that relax a cluster (first steps chosen on PET-OMat-S v1.0.0, corrected to them), in the DFT code, 3 runs (112 atoms): 90 to 375 s each on 8 vCPUs (AMD EPYC, Intel Xeon).", "r²SCAN+rVV10 points that relax a cluster, with the search for lower states (first steps chosen on PET-MAD-S v1.6.0, corrected to them), in the DFT code, 2 runs (112 atoms): 529 to 709 s each on 32 vCPUs (AMD EPYC, Intel Xeon).", "RPBE points that relax a cluster, with the search for lower states (first steps chosen on PET-MAD-S v1.6.0, corrected to them), in the DFT code (112 atoms): 539 s on 32 vCPUs (Intel Xeon).", "PBEsol points that relax a cluster, with the search for lower states (first steps chosen on PET-MAD-S v1.6.0, corrected to them), in the DFT code (112 atoms): 246 s on 32 vCPUs (AMD EPYC).", "r²SCAN+rVV10 single points of a cluster lifted off its slab, with the search for lower states, in the DFT code (4 atoms): 70 s on 8 vCPUs (AMD EPYC)."]}